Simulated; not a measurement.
{"reaction": "CuCl + CH3CH(CH3)OH → Cu(CH3CH(CH3)O) + HCl", "what": "Protolysis in the gas: the CH3CH(CH3)O of CH3CH(CH3)OH takes the place of Cl on Cu, and that leaves with its H.", "abbreviations": {"CH3CH(CH3)O": "isopropoxide"}, "about": "One reaction of two uncharged molecules in the gas. The first is a precursor for atomic layer or chemical vapour deposition, a fragment of one or the product of its earlier exchanges, and the other a co-reactant, etchant, by-product or radical that it may meet. Such reactions run where doses overlap, and are only analogues of those on a surface. The reaction was listed by rule, so the same pair may react faster in another way, and its molecules may never have been made. Each is taken as a monomer, though some, such as BH3 and many of Al's, dimerise. Formulas show which atoms are joined, and no multiple bonds.", "method": {"program": "PySCF 2.15.1, in Gaussian basis sets with density fitting. Elements beyond Kr have scalar-relativistic core potentials, and lighter ones no relativity.", "search": "The learned potential OrbMol-v2 searched each molecule's shapes, conformers and spins. It sought the path from random guesses with the bonds half made, and by drawing the free molecules together, and followed each saddle down on both sides. Isomers of one complex are taken to interconvert freely.", "structures": "The lowest few forms of each molecule and the lowest path's saddles were relaxed in ωB97X-D3(BJ), in def2-TZVP with def2-SVP on C and H. So were that path's intermediates, and the reactants' complex and the deepest one where the potential binds them by over 34 kJ/mol, in one whole spin. That functional also gave the harmonic vibrations (by finite differences), the dipoles, the Mayer bond orders and the Hirshfeld charges, whose free atoms are spherical, spin-restricted Hartree–Fock ones.", "energies": "Single points on those structures in def2-TZVPD, with no counterpoise correction. ωB97M-V is the main method, and each molecule has the spin that is lowest in it. Open shells are unrestricted, and so is a singlet saddle, pair's complex or molecule with a partly filled d shell, where ωB97X-D3(BJ) finds that lower. Those states were tested for stability only in that functional, from which the others start. The d⁰ molecules of Cr, Ru and Os were tested too, unless a doubt says otherwise, but are taken as open shells only where all four functionals prefer that by 8 kJ/mol or more, since exact exchange favours it. Other singlet molecules are restricted and untested. r²SCAN has no exact exchange, and usually puts barriers too low. Spin–orbit coupling is left out, but for the levels of free O, OH and halogen atoms, which are from separate first-order PBE0 runs in our DFT code.", "CCSD(T)": "On restricted Hartree–Fock orbitals with a frozen core, in def2-TZVPP, plus MP2's change on going to def2-QZVPP. It isn't extrapolated to a complete basis. Transition metals' outer s and p shells, and the d shells of Ga to Br and In to I, are correlated in these valence bases with no counterpoise correction, which overbinds their saddles and complexes (by up to 26 kJ/mol, or 39%, in a few tests in MP2).", "thermal_terms": "Ideal gases at 1 bar, of rigid rotors with unscaled harmonic vibrations, each in one conformer. The entropy of modes under about 100 cm⁻¹ is damped by Grimme's formula. All the methods share these terms.", "rates": "Transition-state theory from the free reactants over each saddle, with Eckart's tunnelling. That is in series with their meeting, as hard spheres 5 Å across, and with the products' parting, by detailed balance with such a meeting (or for a single product, with its falling apart at kT/h). They're forward rates, in the limit of high pressure, with any complex in a steady state. An error of 10 kJ/mol changes one eightfold at 300 °C. The shared entropies' error can be tenfold too, and isn't in the spread."}, "known_errors": ["Against measurements on small molecules, ωB97M-V missed three of our five marks. Its reaction enthalpies are off by 7 kJ/mol on average (8%) in 27 cases with no transition metal, which passed, and by 20 (24%) in 14 with one, which missed. Its 16 rates of abstraction are off threefold on average, which passed. Its 12 other rates are off twentyfold, and their changes between like cases by 106%, which missed. The worst are its only two of transition metals: Ti(NMe2)4 with NH3 is ten million times too slow, for no known reason, and Fe(CO)4 with H2, which changes spin, 20,000 times too fast. Its 20 activation energies are off by 7 kJ/mol (42%), which missed. In that order CCSD(T), which lacks that Ti case, is off by 6%, 16%, elevenfold, eightfold and 21%. Four more cases have no calculated rate. Nearly all the rates are of silanes and germanes, and none is of Mo, W, Ru, Rh or Ir, nor of an exchange between centres, a silylation, an addition to an oxo or a transfer of O.", "In 47 random cases with a rate, most of them small, a separate search from other random starts gave one over ten times higher in 1 (2%), by 300,000 times, and over ten times lower in 2.", "DFT refines only the potential's lowest saddle for a stage, unless that fails. "], "molecules": {"CuCl": {"spin": "singlet", "reacting_bonds": ["Cu–Cl 2.08 Å, order 0.94"], "charges_e": ["Cu +0.42"], "dipole_D": 5.57, "symmetry_number": 1}, "CH3CH(CH3)OH": {"spin": "singlet", "reacting_bonds": ["H–O 0.96 Å, order 0.98"], "dipole_D": 1.7, "symmetry_number": 1}, "Cu(CH3CH(CH3)O)": {"spin": "singlet", "reacting_bonds": ["Cu–O 1.80 Å, order 0.83"], "charges_e": ["Cu +0.41"], "dipole_D": 3.99, "symmetry_number": 1}, "HCl": {"spin": "singlet", "reacting_bonds": ["H–Cl 1.28 Å, order 0.99"], "dipole_D": 1.26, "symmetry_number": 1}}, "reaction_enthalpy_at_298_K_kJ_mol": {"ωB97M-V": 121.9, "PW6B95-D3(BJ)": 119.0, "PBE0-D3(BJ)": 120.2, "r²SCAN-D4": 103.4, "CCSD(T)": 112.3, "range": "18.5 kJ/mol, 16% of their mean size", "signs": "agree"}, "of_which_zero_point_kJ_mol": -13.5, "reaction_entropy_at_298_K_J_mol_K": -15.0, "ωB97M-V_reaction_free_energy_at_1_bar_kJ_mol": {"100 °C": 127.8, "200 °C": 129.8, "300 °C": 131.7, "400 °C": 133.6}, "paths": [{"whole_spin": "singlet", "tries": 72, "path": "The lowest found. A lower one may exist.", "stages": [{"no_barrier": "On the potential the free products can fall together into the reactants' complex with no barrier. ωB97X-D3(BJ) single points at 23 places on that approach, from +1 to -277 kJ/mol over those molecules in their lowest spins, show none over 4 kJ/mol, though one between two of them wouldn't show, and that functional and basis tend to bind more than ωB97M-V does."}], "lowest_complexes_found": [{"what": "the reactants' complex", "enthalpy_over_the_free_reactants_at_298_K_kJ_mol": {"ωB97M-V": -126.1, "PW6B95-D3(BJ)": -124.9, "PBE0-D3(BJ)": -127.8, "r²SCAN-D4": -148.2, "range": "23.3 kJ/mol, 18% of their mean size", "signs": "agree"}, "entropy_at_298_K_J_mol_K": -146.8, "parting": ["Cu–Cl 2.09 Å, order 0.97", "H–O 0.97 Å, order 0.95"], "forming": ["Cu–O 1.96 Å, order 0.37", "H–Cl 4.52 Å, order 0.00"], "charge_on_the_first_reactants_atoms_e": -0.22}]}], "rates": {"no_saddle": "The methods enter only by the reaction's free energy, so their agreement says nothing of the rate's error.", "°C": [100, 200, 300, 400], "log10_rate_constant_cm3_per_molecule_and_s": {"ωB97M-V": [-27.3, -23.7, -21.3, -19.6], "PW6B95-D3(BJ)": [-26.9, -23.3, -21.0, -19.4], "PBE0-D3(BJ)": [-27.0, -23.5, -21.1, -19.5], "r²SCAN-D4": [-24.7, -21.6, -19.6, -18.2], "CCSD(T)": [-25.9, -22.6, -20.4, -18.9], "range": [2.6, 2.1, 1.7, 1.4]}, "ωB97M-V_log10_chance_per_collision": [-17.8, -14.3, -11.9, -10.3], "ωB97M-V_limited_at_300_°C_by": "the products' parting, so this is only a ceiling, and the need to line up can make the real rate far lower"}, "doubts": ["Some of these results are doubtful; see the notes after them."], "notes_on_the_results": {"doubts": ["At 100 °C and 1 bar a complex's free energy in ωB97M-V is 71 kJ/mol under both the free reactants' and the products'. So once collisions have cooled it the pair can be held there, and the products may come far more slowly than this rate, which counts only free reactants."]}, "run_times": ["search over shapes, conformers and spins, with the learned potential OrbMol-v2, 4 runs (2 to 12 atoms): 8 to 22 s each on 4 vCPUs (AMD EPYC).", "ωB97X-D3(BJ) relaxations and vibrations, and single points in four functionals, in PySCF (2 atoms): 22 s on 16 vCPUs (AMD EPYC).", "ωB97X-D3(BJ) relaxations and vibrations, and single points in four functionals, in PySCF, 2 runs (2 to 12 atoms): 8 to 201 s each on 4 vCPUs (AMD EPYC).", "ωB97X-D3(BJ) relaxations and vibrations, and single points in four functionals, in PySCF (12 atoms): 220 s on 8 vCPUs (AMD EPYC).", "search for a reaction's path, with the learned potential OrbMol-v2 (14 atoms): 433 s on 16 vCPUs (AMD EPYC).", "ωB97X-D3(BJ) single points along a path, in PySCF (14 atoms): 279 s on 8 vCPUs (AMD EPYC).", "ωB97X-D3(BJ) relaxation of a complex, its vibrations, and single points in four functionals, in PySCF (14 atoms): 569 s on 8 vCPUs (Intel Xeon).", "CCSD(T) in a triple-zeta basis, and MP2 in that and a quadruple-zeta one, in PySCF, 2 runs (2 atoms): 4 to 59 s each on 4 vCPUs (AMD EPYC).", "CCSD(T) in a triple-zeta basis, and MP2 in that and a quadruple-zeta one, in PySCF (12 atoms): 253 s on 8 vCPUs (Intel Xeon).", "CCSD(T) in a triple-zeta basis, and MP2 in that and a quadruple-zeta one, in PySCF (12 atoms): 1,852 s on 16 vCPUs (AMD EPYC)."]}